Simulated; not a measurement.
{"formula": "La3MgAlSe7", "space_group": "P6_3", "property": "lattice thermal conductivity", "of": {"temperature_K": 600}, "method": {"name": "the phonons' Boltzmann equation with three-phonon, four-phonon and isotope scattering, and wave-like tunnelling between branches, on forces from r²SCAN+rVV10", "program": "The DFT code, phono3py 4.13 and FourPhonon 1.3, with our own scripts for the force constants", "known_error": "In our test of r²SCAN near 300 K on 44 crystals that are bonded in three dimensions, it lay typically 13% above single crystals' measured values and 50% above polycrystals', and one in ten was off by a factor of 2."}, "notes": ["The crystal is taken as perfectly ordered, and any mixing of its elements on one kind of site, as in a solid solution, would usually lower the conductivity, and greatly if their masses differ widely.", "The conductivity is a mean over directions, for the perfect lattice as it is at 0 K, whether or not that survives to this temperature.", "The force constants were fitted to the forces in 58 randomly displaced supercells, with Born charges found by perturbation theory with r²SCAN.", "The strongest bonds set the cubic forces' share, which says little of a loosely held atom.", "The carriers' medians are weighted by the heat that each mode carries, and that of the free path needn't be the product of the other two. These medians follow whichever modes still carry the heat, so more scattering can raise them.", "Branches are counted from the lowest at each wavevector.", "The phonons' mesh has 225 wavevectors, and a listed mode's share of the heat is that of all its equivalent wavevectors together. The modes nearest Γ also stand for the longer waves that the mesh misses, so their shares, and those of the lowest frequencies, depend on the mesh.", "Tunnelling between branches is in the conductivity, and is left out of the shares of the heat and of the medians.", "An element's sites are numbered in the order in which the structure lists them.", "Wavevectors q are in the reciprocal axes of the conventional cell.", "The remaining notes are on the crystal's structure and ground state.", "The gap in r²SCAN+rVV10 is typically 20 to 30% too narrow, by our tests."], "values": {"conductivity_W_per_m_K": 0.83, "conductivity_by_axis_W_per_m_K": {"a": 0.7, "b": 0.7, "c": 1.1}, "isotopically_pure_conductivity_W_per_m_K": 0.83, "conductivity_in_100_nm_grains_W_per_m_K": 0.7, "conductivity_by_axis_within_one_100_nm_grain_W_per_m_K": {"a": 0.6, "b": 0.6, "c": 0.9}, "frequency_below_which_heat_is_carried_in_100_nm_grains_cm-1": {"50%": 36, "90%": 115}, "percent_of_heat_by_the_lowest_three_branches_in_100_nm_grains": 67, "lattice_thermal_diffusivity_mm2_per_s": 0.52, "isochoric_heat_capacity_MJ_per_m3_K": 1.58, "heat_carriers": {"median_free_path_nm": 19, "median_speed_km_per_s": 2.1, "median_lifetime_ps": 7.0, "percent_of_heat_capacity_that_carries_half_the_heat": 0.46}, "frequency_below_which_heat_is_carried_cm-1": {"50%": 31, "90%": 94}, "percent_of_heat_by_frequency_cm-1": {"0 to 20": 21, "20 to 40": 47, "40 to 60": 12, "60 to 80": 7, "80 to 100": 3, "100 to 120": 2, "120 to 140": 2, "140 to 160": 1, "over 160": 5}, "percent_of_heat_by_branch": {"1": 26, "2": 25, "3": 22, "4": 3, "5": 2, "6": 1, "7 to 72": 20}, "modes_that_carry_the_most_heat": [{"branch": 3, "at": "q = (1/5, 0, 1/9)", "equivalent_wavevectors": 12, "frequency_cm-1": 38, "speed_km_per_s": 3.5, "lifetime_ps": 7.1, "percent_of_heat": 8.0}, {"branch": 3, "at": "q = (1/5, 0, 0)", "equivalent_wavevectors": 6, "frequency_cm-1": 29, "speed_km_per_s": 3.4, "lifetime_ps": 9.7, "percent_of_heat": 6.4}, {"branch": 3, "at": "q = (0, 0, 1/9)", "equivalent_wavevectors": 2, "frequency_cm-1": 21, "speed_km_per_s": 3.6, "lifetime_ps": 30, "percent_of_heat": 5.9}, {"branch": 1, "at": "q = (1/5, 0, 0)", "equivalent_wavevectors": 6, "frequency_cm-1": 17, "speed_km_per_s": 2.2, "lifetime_ps": 21, "percent_of_heat": 5.8}, {"branch": 2, "at": "q = (1/5, 0, 1/9)", "equivalent_wavevectors": 12, "frequency_cm-1": 22, "speed_km_per_s": 2.2, "lifetime_ps": 13, "percent_of_heat": 5.7}, {"branch": 2, "at": "q = (1/5, 0, 0)", "equivalent_wavevectors": 6, "frequency_cm-1": 18, "speed_km_per_s": 2.4, "lifetime_ps": 18, "percent_of_heat": 5.6}, {"branch": 1, "at": "q = (1/5, 0, 1/9)", "equivalent_wavevectors": 12, "frequency_cm-1": 17, "speed_km_per_s": 1.9, "lifetime_ps": 16, "percent_of_heat": 5.2}, {"branch": 1, "at": "q = (1/5, 0, 2/9)", "equivalent_wavevectors": 12, "frequency_cm-1": 27, "speed_km_per_s": 2.2, "lifetime_ps": 9.2, "percent_of_heat": 3.0}], "heat_capacity_weighted_anharmonic_linewidth_percent_of_frequency": 3.9, "cubic_forces_at_classical_thermal_displacements_percent_of_harmonic": 25, "four_phonon_percent_of_heat_carrying_phonons_scattering": 9, "tunnelling_percent_of_conductivity": 26}, "structure": {"cell": {"a": 10.569, "c": 6.402}, "sites": [["La", "6c", 0.1482, 0.3764, 0], ["Mg", "2a", 0, 0, 0.2935], ["Al", "2b", "1/3", "2/3", 0.4159], ["Se", "2b", "1/3", "2/3", 0.7833], ["Se", "6c", 0.0945, 0.5738, 0.2728], ["Se", "6c", 0.0965, 0.2405, 0.5509]], "relaxed_in": "r²SCAN+rVV10", "starting_structure": "a guess, made by putting other elements into another crystal's structure, and relaxing or resizing it with learned potentials"}, "ground_state": {"method": "r²SCAN+rVV10", "program": "dft", "energy_above_hull_meV_per_atom": 0, "magnetic_order": "none"}, "notes_on_the_results": {"notes": ["The conductivity would be 8% higher without four-phonon scattering, and unchanged in the relaxation-time approximation.", "Our own correction for the longest sound waves, which phono3py's mesh samples poorly, gives 14% of the conductivity.", "The grains' walls are taken to scatter every phonon. The conductivity in grains includes 0.21 W/(m K) of tunnelling, which was calculated again with the walls' scattering added to the modes' widths. The values by axis within one grain include tunnelling.", "Tunnelling isn't calculated again for the mean values without four-phonon scattering and with one isotope of each element, but is held at 0.21 W/(m K).", "By the fitted force constants, the lowest optical mode at Γ is 41 cm⁻¹, moving the atoms mostly perpendicular to c, with 64% of its kinetic energy on La and 35% on Se (21% on Se3 and 13% on Se2); and the lowest mode of the waves that double the cell, at M, is 34 cm⁻¹, moving the atoms mostly perpendicular to c, with 54% of its kinetic energy on La and 44% on Se (23% on Se2 and 16% on Se3). Under 40 cm⁻¹ the fit can be off by tens of cm⁻¹, and can hide a weak instability. A mode can be low because its atoms are heavy, so these shares needn't show which atom is held most loosely.", "A separate calculation of its harmonic spectrum, by frozen waves, found no imaginary mode at its own wavevectors."]}, "run_times": {"this_property": ["Drawing of randomly displaced supercells: 1 s on 4 vCPUs (AMD EPYC).", "r²SCAN+rVV10 single point, 62 runs: from 15 s (96 atoms, 2 k-points) to 2.8 min (120 atoms, 2×2×2 k-mesh) on 16 vCPUs, summing to 48 min.", "r²SCAN DFPT permittivity and Born charges with their ground state (24 atoms, 45 k-points, further k-points of its own for the field's response): 26 s on 16 vCPUs (AMD EPYC).", "phono3py and FourPhonon, phonon Boltzmann transport with three-phonon scattering and randomly sampled four-phonon processes, after a fit of force constants to given forces (24 atoms, 225 three-phonon q-points): 3.8 min on 16 vCPUs (AMD EPYC).", "Together these used 14 vCPU-hours."]}}